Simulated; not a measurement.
{"formula": "Ta4W5", "space_group": "P-3m1", "property": "plasma frequency and Fermi velocity", "method": {"name": "r²SCAN", "program": "The DFT code and BoltzTraP2 26.3.1", "known_error": "In our tests on 28 metals, its plasma frequencies missed the measured ones by 13% in the median and were mostly too high, most of all in the magnets Fe and FeSn, at 1.7 and 2.6 times the measured."}, "notes": ["BoltzTraP2 interpolated the bands from 1106 irreducible k-points. The sums over the Fermi surface are at 300 K, without spin–orbit coupling. The plasma frequency is Drude's, unscreened. All electrons are taken to have one mean free path λ, which isn't calculated. Correlations that make electrons heavier are left out."], "caution": "The crystal's structure or ground state is in some doubt; see the notes after the results.", "structure": {"cell": {"a": 4.555, "c": 8.36}, "sites": [["Ta", "2c", 0, 0, 0.3295], ["Ta", "2d", "1/3", "2/3", 0.1109], ["W", "1a", 0, 0, 0], ["W", "2d", "1/3", "2/3", 0.4513], ["W", "2d", "1/3", "2/3", 0.7737]], "relaxed_in": "r²SCAN", "starting_structure": "a guess, made by putting other elements into another crystal's structure, and relaxing or resizing it with learned potentials"}, "values": {"plasma_frequency_eV": 6.51, "rms_fermi_velocity_1e5_m_per_s": 6.72, "resistivity_times_mean_free_path_1e-16_ohm_m2": 8.53, "lowest_plasma_frequency_eV": 6.04, "highest_plasma_frequency_eV": 6.73, "resistivity_times_mean_free_path_along_best_axis_1e-16_ohm_m2": 8.12, "resistivity_times_mean_free_path_along_worst_axis_1e-16_ohm_m2": 9.48}, "ground_state": {"method": "r²SCAN", "program": "dft", "energy_above_hull_meV_per_atom": 0, "magnetic_order": "none"}, "notes_on_the_results": {"notes": ["The plasma frequency is 6.73 eV in the ab plane and 6.04 along c, with a root mean square of 6.51. On their own k-mesh, these sums have 0.60 states per eV and atom at the Fermi level.", "The resistivity times λ is 8.12 × 10⁻¹⁶ Ω m² in the ab plane and 9.48 along c, with a harmonic mean of 8.53.", "The remaining notes are on the crystal's structure and ground state.", "Learned potentials relaxed some other structures of this formula and put them higher, and DFT didn't calculate them, so one may still be lower."]}, "run_times": {"this_property": ["r²SCAN single point with band energies (9 atoms, 375 k-points, bands at 69 k-points): 13 s on 4 vCPUs (AMD EPYC).", "r²SCAN single point with band energies, 6 runs (9 atoms, 375 k-points): from 9 s (bands at 192 k-points) to 20 s (bands at 1,106 k-points) on 16 vCPUs (AMD EPYC), summing to 75 s.", "BoltzTraP2, band interpolation and Boltzmann transport, 4 runs (9 atoms, 6 bands): from 7 s (69 irreducible k-points) to 14 s (1,106 irreducible k-points) on 4 vCPUs (AMD EPYC), summing to 42 s.", "Together these used 24 vCPU-minutes."]}}